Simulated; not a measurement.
{"formula": "Mg4Pd7Si6", "space_group": "Im-3m", "property": "orbital make-up of the electronic states", "method": {"name": "r²SCAN, with Löwdin's projections of the states", "program": "our DFT code", "known_error": "In our tests on 61 crystals, our DFT code and VASP agreed within 0.05 eV on a centre and 1 point on a share nine times in ten, but another choice of orbitals often changes a share by 10 to 60% of itself, and typically moves a centre by 0.1 eV, or by 0.3 for an early metal's d and 0.7 for a metal's p."}, "notes": ["Our DFT code projects the states on free atoms' orbitals, made orthogonal by Löwdin's method, and our own script averages over energy, so counts and shares are approximate.", "A shell's centre is the mean energy of the middle 80% of its filled states, over all its element's atoms, and its marks are the means around their 10% and 90% points. Its count includes its share of the bonds, so a formally empty shell has one too.", "Energies are from the Fermi level, and states are counted down to −12 eV, or −17 for Si 3p. A shell may have gaps between its marks, so its centre is a mean and needn't be a level. Weight in a distant band can pull a mark far out, and the centre too.", "Densities of states are of both spins, and are converged to about 5%, except beside narrow peaks and in dips. Those at the Fermi level are averaged over about 0.1 eV, so beside a steep edge they take in its tail.", "The rest of the states lies in shells that aren't named, such as most elements' outer s, or in no orbital, as between the atoms. Most metals' empty p shells aren't projected on, so their neighbours' counts and shares take in part of that weight."], "values": {"filled_shells": {"Pd 4d": {"electrons_per_atom": 9.3, "centre_eV": -4.39, "lower_mark_eV": -6.4, "upper_mark_eV": -2.7}, "Si 3p": {"electrons_per_atom": 3.1, "centre_eV": -3.93, "lower_mark_eV": -7.1, "upper_mark_eV": -1.0}}, "states_at_the_fermi_level_per_eV_per_atom": 0.2, "mean_states_per_eV_per_atom_in_ranges_from_the_fermi_level": {"−1.5 to 0 eV": 0.27, "−0.3 to 0 eV": 0.16, "0 to 0.3 eV": 0.24, "0 to 1.5 eV": 0.35}, "shares_at_the_fermi_level_percent": {"Si 3p": 44, "Pd 4d": 31, "the rest": 26}, "states_at_the_fermi_level_per_eV_per_atom_of_its_element": {"Pd 4d": 0.15, "Si 3p": 0.25}}, "structure": {"cell": {"a": 8.049}, "sites": [["Mg", "8c", 0.25, 0.25, 0.25], ["Pd", "2a", 0, 0, 0], ["Pd", "12d", 0.25, 0, 0.5], ["Si", "12e", 0.3193, 0, 0]], "relaxed_in": "r²SCAN", "starting_structure": "a guess, made by putting other elements into another crystal's structure, and relaxing or resizing it with learned potentials"}, "ground_state": {"method": "r²SCAN", "program": "our DFT code", "energy_above_hull_meV_per_atom": 0, "magnetic_order": "none"}, "notes_on_the_results": {"notes": ["Within 1.5 eV of the Fermi level the density of states, per eV and atom and averaged over about 0.1 eV, is highest (0.52) at +1.20 eV. It stays above half of that from +0.53 to +1.43 eV. Within 1.5 eV of the Fermi level it is lowest (0.17) at −0.15 eV."]}, "run_times": {"this_property": ["Our DFT code, r²SCAN single point with density of states (17 atoms, 6×6×6 k-mesh, 12×12×12 k-mesh for the density of states): 17 s on 16 vCPUs (AMD EPYC)."]}}